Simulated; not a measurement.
{"material": "P-3m1 Cs₂PtC₂(10-10) on P2₁/c La₂Si₂O₇(011)", "family": "junctions of semiconductors and insulators", "design": {"substrate": "La2Si2O7", "film": "Cs2PtC2", "fit": 1}, "method": "One abrupt interface between two stoichiometric slabs in vacuum, at 0 K, with the film strained to the substrate. Indices are on the axes of each space group's standard setting. Each crystal was relaxed beforehand in r²SCAN+rVV10 in VASP. The learned potential PET-MAD ranked its faces and endings, and with D3 chose the arrangement, and but for magnetic metals and some other magnets set the film's thinning and inner displacements and each slab's far face, which DFT holds as they are. r²SCAN+rVV10 in our DFT code (PAW, 480 eV, dipole correction) relaxed up to 6 Å on each side of the interface, and the same atoms of each slab alone, for up to three pairs of endings. The values are those of the pair with the highest work of separation less the cost of its two cuts, which is the potential's less what the bare slabs gain in DFT. Band edges are those of the unstrained bulk crystals in HSE06, plus any spin–orbit shift from r²SCAN in VASP, lined up by the atoms' potentials in each slab's middle, and followed to the interface along any field there.", "check_against_measurements": {"summary": "The valence offsets were compared with published measurements on 103 pairs, whatever face was measured, and the conduction offsets on 40, many of them derived from measured gaps. They were 0.91 and 0.93 eV off (root mean square). Half of the valence offsets were within 0.38 eV, but 19 missed by over 1 eV, and the worst by 3.9 eV. Sorted afterwards, those with a face that is said to be made neutral by a partly filled plane, or with a warning of a field, did no better than predicting no change, and those with a gap of over 6 eV were about 1.2 eV off. The work and the dipole are unchecked. About a fifth of the library was added after this comparison: most of its magnets, ordered alloys and semimetals, every crystal of over 24 atoms, and those with Pr, Nd or a noble gas.", "properties": {"valence offset": {"bar": "missed, with a mean error in a change of 0.92 eV, against a bar of 0.35 and 1.76 for predicting no change", "least_change_taken_as_resolved": "0.95 eV"}, "conduction offset": {"bar": "missed, with a mean error in a change of 0.70 eV, against a bar of 0.35 and 1.42 for predicting no change", "least_change_taken_as_resolved": "0.95 eV"}}}, "warnings": ["Only those faces of La₂Si₂O₇ that have small cells were tried, so it may have one of lower energy.", "Nothing tests how far the two crystals would react in time, or whether this interface could be grown. Other faces, endings or oxygen contents can give very different values."], "caution": "Some of these results are doubtful; see the notes after them.", "substrate": {"formula": "La2Si2O7", "space_group": "P2_1/c", "lattice_lengths_A": [5.424, 8.746, 14.177], "face": "(011)", "cells_in_the_ending": 1, "outer_planes_before_relaxing": "La, La at 0.4 Å, O₂ at 0.9 Å, O₃ at 1.4 Å (the cut goes through a plane of La₂O, and leaves it partly filled, with La)", "on_the_relaxed_bare_face": "each element's outermost atom lies at a depth of 0.0 Å for La, 0.2 Å for O and 1.2 Å for Si", "hse06_gap_eV": 6.95, "r2scan_rvv10_gap_without_spin_orbit_coupling_eV": 5.57, "spin_orbit_coupling_included": true, "bare_ionisation_energy_eV": 5.21, "bare_electron_affinity_eV": -1.74}, "film": {"formula": "Cs2PtC2", "space_group": "P-3m1", "lattice_lengths_A": [5.638, 5.638, 5.199], "face": "(10-10)", "cells_in_the_ending": 1, "outer_planes_before_relaxing": "Cs, PtC₂ at 1.6 Å", "on_the_relaxed_bare_face": "each element's outermost atom lies at a depth of 0.0 Å for Cs, 1.6 Å for C and 1.6 Å for Pt", "note": "The lattice lengths are the unstrained crystal's, and the bare levels the strained film's.", "hse06_gap_eV": 1.51, "r2scan_rvv10_gap_without_spin_orbit_coupling_eV": 1.31, "spin_orbit_coupling_included": true, "bare_ionisation_energy_eV": 1.7, "bare_electron_affinity_eV": 0.19}, "fit": "3 cells of Cs₂PtC₂(10-10) on 1 of La₂Si₂O₇(011), with [1-210] along [100], in 85.6 Å² and 207 atoms; the film is strained by +1.2% and −3.8% in the plane and +2.3% along its normal", "values": {"valence_offset_eV": 2.75, "conduction_offset_eV": -2.68, "work_of_separation_J_per_m2": 1.09, "shortest_distance_across_A": 2.79, "interface_dipole_eV": -0.75, "alignment": "straddling (type I), with the lower conduction edge in Cs₂PtC₂ and the higher valence edge in Cs₂PtC₂"}, "standard_errors": {}, "definitions": {"valence_offset_eV": "The film's valence edge less the substrate's.", "conduction_offset_eV": "The film's conduction edge less the substrate's.", "work_of_separation_J_per_m2": "The energy to part the interface into two relaxed slabs, with the film still strained.", "shortest_distance_across_A": "The shortest distance between an atom of the substrate and one of the film.", "interface_dipole_eV": "How far joining raises the film's levels against the substrate's, from where a common vacuum level puts them."}, "search": ["the learned potential PET-MAD, with D3's dispersion, relaxed 32 placings, and has a work of separation of 1.06 J/m² for this one", "La₂Si₂O₇ ends, before relaxing and in one cell of its face, in La, La at 0.4 Å, O₂ at 0.9 Å, O₃ at 1.4 Å (the cut goes through a plane of La₂O, and leaves it partly filled, with La)", "Cs₂PtC₂ ends, before relaxing and in one cell of its face, in Cs, PtC₂ at 1.6 Å"], "other_endings": [], "bonding": "shortest distance across 2.79 Å (Cs–O, the film's atom first); contacts within 1.17 times their covalent radii and 0.7 Å of both atoms' shortest: Cs–O 12.8 per nm² at 2.79–3.35 Å, C–La 2.3 per nm² at 2.91–3.21 Å, Pt–La 2.3 per nm² at 2.96–3.03 Å, Cs–Si 2.3 per nm² at 3.46 Å", "structure": {"cell_A": [[5.424, 0.0, 0.0], [-0.094, 15.782, 0.0], [0.0, 0.0, 60.48]], "symbols": "La La O O O O O La O Si O O Si O Si Si O O O La O O O O La O O O Si Si O Si O O Si O La O O O O O La La La La O O O O O La O Si O O Si O Si Si O O O La O O O O La O O O Si Si O Si O O Si O La O O O O O La La La La O O O O O La O Si O O Si O Si Si O O O La O O O O La O O O Si Si O Si O O Si O La O O O O O La La Cs Pt C C Cs Cs Pt C C Cs Cs Pt C C Cs Cs Pt C C Cs Cs Pt C C Cs Cs Pt C C Cs Cs Pt C C Cs Cs Pt C C Cs Cs Pt C C Cs Cs Pt C C Cs Cs Pt C C Cs Cs Pt C C Cs Cs Pt C C Cs Cs Pt C C Cs Cs Pt C C Cs", "substrate_atoms": 132, "positions_from_the_learned_potential_A": [[4.16, 8.81, 7.42], [4.36, 2.79, 7.63], [2.6, 10.46, 7.64], [-0.06, 10.71, 8.0], [1.25, 2.45, 7.86], [4.0, 0.8, 8.24], [0.51, 7.66, 8.08], [3.93, 12.67, 8.63], [2.92, 4.25, 8.83], [1.4, 10.67, 8.73], [3.04, 7.55, 8.95], [0.16, 4.46, 8.9], [1.49, 3.54, 9.03], [5.3, 14.54, 9.31], [1.48, 7.85, 9.37], [4.06, 15.57, 9.49], [1.75, 12.05, 9.46], [2.79, 14.56, 9.62], [1.4, 9.43, 9.8], [4.2, 5.78, 10.27], [1.45, 2.93, 10.57], [1.0, 6.94, 10.61], [4.53, 12.32, 10.72], [4.27, 0.71, 10.84], [1.28, 13.65, 11.21], [3.96, 10.02, 11.79], [2.75, 4.85, 11.96], [3.74, 7.36, 12.05], [1.52, 3.78, 11.96], [4.14, 11.61, 12.11], [0.16, 4.64, 12.24], [4.21, 0.27, 12.39], [-0.08, 15.01, 12.74], [2.79, 12.22, 12.77], [3.97, 8.76, 12.78], [2.75, 15.26, 12.81], [1.4, 6.82, 12.94], [-0.04, 11.92, 13.1], [1.87, 2.88, 13.25], [4.5, 1.54, 13.34], [5.34, 8.67, 13.68], [2.75, 8.84, 13.89], [4.08, 3.81, 14.08], [1.36, 0.88, 14.24], [4.07, 13.66, 14.51], [1.35, 10.73, 14.67], [2.68, 5.7, 14.86], [0.09, 5.87, 15.07], [0.93, 13.0, 15.4], [3.55, 11.66, 15.49], [0.04, 2.62, 15.64], [4.02, 7.72, 15.81], [2.58, 15.06, 15.93], [1.45, 5.78, 15.96], [2.63, 2.32, 15.97], [-0.01, 15.32, 16.01], [1.21, 14.27, 16.36], [5.3, 9.88, 16.46], [1.28, 2.92, 16.66], [3.94, 10.74, 16.76], [1.74, 7.15, 16.76], [2.71, 9.69, 16.87], [1.45, 4.51, 16.96], [4.11, 0.99, 17.45], [1.22, 13.83, 17.92], [0.89, 2.11, 17.99], [4.54, 7.59, 18.03], [4.11, 11.64, 18.11], [1.32, 8.71, 18.58], [3.98, 5.18, 19.06], [2.71, 0.0, 19.16], [3.69, 2.54, 19.26], [1.39, 14.73, 19.27], [4.15, 6.77, 19.37], [0.03, 15.59, 19.56], [4.12, 11.21, 19.67], [5.34, 10.16, 20.02], [2.79, 7.38, 20.05], [3.97, 3.91, 20.06], [2.75, 10.42, 20.09], [1.4, 1.97, 20.22], [5.38, 7.08, 20.38], [1.78, 13.81, 20.53], [4.4, 12.47, 20.62], [5.34, 3.82, 20.96], [2.75, 3.99, 21.17], [3.98, 14.75, 21.36], [1.26, 11.81, 21.52], [4.07, 8.82, 21.79], [1.35, 5.88, 21.95], [2.68, 0.85, 22.14], [0.09, 1.02, 22.35], [0.93, 8.15, 22.68], [3.55, 6.81, 22.77], [-0.05, 13.55, 22.92], [4.02, 2.88, 23.09], [2.58, 10.21, 23.21], [1.45, 0.93, 23.23], [2.54, 13.23, 23.25], [-0.0, 10.47, 23.24], [1.21, 9.42, 23.63], [5.27, 5.05, 23.76], [1.2, 13.86, 23.91], [3.91, 5.91, 24.06], [1.68, 2.32, 24.0], [2.67, 4.86, 24.07], [1.38, 15.45, 24.22], [4.05, 11.81, 24.76], [1.13, 9.06, 25.2], [0.79, 13.11, 25.27], [4.39, 2.88, 25.39], [4.02, 6.75, 25.45], [1.25, 3.89, 25.78], [4.04, 0.37, 26.08], [2.57, 10.91, 26.49], [3.56, 13.5, 26.35], [1.27, 9.93, 26.58], [3.99, 1.92, 26.62], [0.03, 10.97, 26.78], [3.99, 6.16, 26.99], [5.31, 5.23, 27.19], [2.51, 2.24, 27.21], [3.94, 14.88, 27.08], [2.58, 5.38, 27.21], [1.44, 12.9, 27.36], [5.09, 2.1, 27.79], [1.38, 8.92, 27.82], [4.13, 7.23, 28.19], [-0.07, 14.77, 27.88], [2.73, 15.02, 28.17], [1.18, 6.85, 28.53], [1.3, 0.89, 28.73], [4.09, 5.37, 53.06], [1.39, 1.97, 51.44], [1.37, 5.23, 51.39], [1.38, 3.96, 51.42], [4.1, 3.26, 49.7], [1.37, 5.71, 48.15], [4.08, 1.91, 46.46], [4.12, 5.17, 46.45], [4.01, 3.9, 46.47], [1.34, 3.34, 44.77], [4.08, 5.71, 43.16], [1.36, 1.91, 41.46], [1.4, 5.17, 41.45], [1.3, 3.9, 41.47], [4.05, 3.34, 39.77], [1.37, 5.71, 38.16], [4.08, 1.91, 36.46], [4.12, 5.17, 36.45], [4.01, 3.9, 36.47], [1.32, 3.51, 34.78], [3.99, 5.92, 33.08], [1.31, 2.1, 31.47], [1.25, 5.35, 31.41], [1.25, 4.08, 31.44], [3.94, 3.96, 29.68], [4.06, 10.63, 53.06], [1.35, 7.23, 51.44], [1.34, 10.49, 51.39], [1.35, 9.22, 51.42], [4.07, 8.52, 49.7], [1.34, 10.97, 48.15], [4.04, 7.17, 46.46], [4.08, 10.43, 46.45], [3.98, 9.16, 46.47], [1.31, 8.6, 44.77], [4.05, 10.97, 43.16], [1.33, 7.17, 41.46], [1.37, 10.43, 41.45], [1.26, 9.16, 41.47], [4.02, 8.6, 39.77], [1.34, 10.97, 38.16], [4.04, 7.17, 36.46], [4.08, 10.43, 36.45], [3.98, 9.16, 36.47], [1.3, 8.66, 34.79], [4.03, 10.91, 33.16], [1.27, 7.35, 31.42], [1.31, 10.6, 31.49], [1.29, 9.34, 31.48], [3.99, 9.84, 29.22], [4.12, 0.11, 53.06], [1.32, 12.49, 51.44], [1.31, 15.75, 51.39], [1.32, 14.48, 51.42], [4.04, 13.78, 49.7], [1.4, 0.45, 48.15], [4.01, 12.43, 46.46], [4.05, 15.69, 46.45], [3.95, 14.42, 46.47], [1.28, 13.86, 44.77], [4.11, 0.45, 43.16], [1.3, 12.43, 41.46], [1.34, 15.69, 41.45], [1.23, 14.42, 41.47], [3.99, 13.86, 39.77], [1.4, 0.45, 38.16], [4.01, 12.43, 36.46], [4.05, 15.69, 36.45], [3.95, 14.42, 36.47], [1.26, 13.93, 34.81], [4.06, 0.68, 33.21], [1.33, 12.59, 31.53], [1.37, 0.08, 31.53], [1.31, 14.6, 31.57], [4.05, 13.77, 30.36]], "relaxed_positions_A": [[4.16, 8.81, 7.42], [4.36, 2.79, 7.63], [2.6, 10.46, 7.64], [-0.06, 10.71, 8.0], [1.25, 2.45, 7.86], [4.0, 0.8, 8.24], [0.51, 7.66, 8.08], [3.93, 12.67, 8.63], [2.92, 4.25, 8.83], [1.4, 10.67, 8.73], [3.04, 7.55, 8.95], [0.16, 4.46, 8.9], [1.49, 3.54, 9.03], [5.3, 14.54, 9.31], [1.48, 7.85, 9.37], [4.06, 15.57, 9.49], [1.75, 12.05, 9.46], [2.79, 14.56, 9.62], [1.4, 9.43, 9.8], [4.2, 5.78, 10.27], [1.45, 2.93, 10.57], [1.0, 6.94, 10.61], [4.53, 12.32, 10.72], [4.27, 0.71, 10.84], [1.28, 13.65, 11.21], [3.96, 10.02, 11.79], [2.75, 4.85, 11.96], [3.74, 7.36, 12.05], [1.52, 3.78, 11.96], [4.14, 11.61, 12.11], [0.16, 4.64, 12.24], [4.21, 0.27, 12.39], [-0.08, 15.01, 12.74], [2.79, 12.22, 12.77], [3.97, 8.76, 12.78], [2.75, 15.26, 12.81], [1.4, 6.82, 12.94], [-0.04, 11.92, 13.1], [1.87, 2.88, 13.25], [4.5, 1.54, 13.34], [5.34, 8.67, 13.68], [2.75, 8.84, 13.89], [4.08, 3.81, 14.08], [1.36, 0.88, 14.24], [4.07, 13.66, 14.51], [1.35, 10.73, 14.67], [2.68, 5.7, 14.86], [0.09, 5.87, 15.07], [0.93, 13.0, 15.4], [3.55, 11.66, 15.49], [0.04, 2.62, 15.64], [4.02, 7.72, 15.81], [2.58, 15.06, 15.93], [1.45, 5.78, 15.96], [2.63, 2.32, 15.97], [-0.01, 15.32, 16.01], [1.21, 14.27, 16.36], [5.3, 9.88, 16.46], [1.28, 2.92, 16.66], [3.94, 10.74, 16.76], [1.74, 7.15, 16.76], [2.71, 9.69, 16.87], [1.45, 4.51, 16.96], [4.11, 0.99, 17.45], [1.22, 13.83, 17.92], [0.89, 2.11, 17.99], [4.54, 7.59, 18.03], [4.11, 11.64, 18.11], [1.32, 8.71, 18.58], [3.98, 5.18, 19.06], [2.71, 0.0, 19.16], [3.69, 2.54, 19.26], [1.39, 14.73, 19.27], [4.15, 6.77, 19.37], [0.03, 15.59, 19.56], [4.12, 11.21, 19.67], [5.34, 10.16, 20.02], [2.79, 7.38, 20.05], [3.97, 3.91, 20.06], [2.75, 10.42, 20.09], [1.4, 1.97, 20.22], [5.38, 7.08, 20.38], [1.78, 13.81, 20.53], [4.4, 12.47, 20.62], [5.34, 3.82, 20.96], [2.75, 3.99, 21.17], [3.98, 14.75, 21.36], [1.26, 11.81, 21.52], [4.07, 8.82, 21.79], [1.35, 5.88, 21.95], [2.68, 0.85, 22.14], [0.09, 1.02, 22.35], [0.93, 8.15, 22.68], [3.55, 6.81, 22.77], [-0.05, 13.55, 22.92], [4.02, 2.88, 23.09], [2.58, 10.21, 23.21], [1.45, 0.94, 23.23], [2.54, 13.23, 23.25], [-0.01, 10.47, 23.24], [1.21, 9.42, 23.63], [5.27, 5.06, 23.78], [1.2, 13.87, 23.91], [3.91, 5.91, 24.06], [1.69, 2.33, 23.99], [2.67, 4.85, 24.08], [1.37, 15.45, 24.23], [4.04, 11.82, 24.75], [1.13, 9.04, 25.2], [0.79, 13.1, 25.26], [4.4, 2.86, 25.4], [4.0, 6.76, 25.46], [1.26, 3.9, 25.77], [4.03, 0.35, 26.08], [2.58, 10.89, 26.49], [3.56, 13.47, 26.38], [1.28, 9.92, 26.58], [3.97, 1.9, 26.63], [0.04, 10.96, 26.79], [3.98, 6.17, 27.0], [5.31, 5.24, 27.2], [2.48, 2.23, 27.2], [3.94, 14.86, 27.1], [2.58, 5.38, 27.23], [1.43, 12.89, 27.36], [5.04, 2.06, 27.84], [1.38, 8.91, 27.83], [4.13, 7.24, 28.2], [-0.07, 14.76, 27.9], [2.74, 15.01, 28.2], [1.17, 6.84, 28.55], [1.29, 0.87, 28.73], [4.08, 5.38, 53.04], [1.37, 1.97, 51.42], [1.36, 5.23, 51.37], [1.37, 3.96, 51.41], [4.09, 3.26, 49.68], [1.36, 5.72, 48.14], [4.06, 1.91, 46.44], [4.1, 5.17, 46.43], [4.0, 3.9, 46.45], [1.33, 3.34, 44.75], [4.07, 5.72, 43.14], [1.35, 1.91, 41.44], [1.39, 5.17, 41.44], [1.28, 3.9, 41.45], [4.04, 3.34, 39.75], [1.36, 5.72, 38.14], [4.06, 1.91, 36.45], [4.1, 5.17, 36.44], [4.0, 3.9, 36.46], [1.3, 3.5, 34.77], [3.97, 5.95, 33.06], [1.29, 2.14, 31.48], [1.24, 5.4, 31.42], [1.24, 4.13, 31.46], [3.93, 3.97, 29.67], [4.05, 10.64, 53.04], [1.34, 7.23, 51.42], [1.33, 10.49, 51.37], [1.34, 9.22, 51.41], [4.06, 8.52, 49.68], [1.33, 10.98, 48.14], [4.03, 7.17, 46.44], [4.07, 10.43, 46.43], [3.97, 9.17, 46.45], [1.3, 8.6, 44.75], [4.04, 10.98, 43.14], [1.32, 7.17, 41.44], [1.36, 10.43, 41.44], [1.25, 9.17, 41.45], [4.01, 8.6, 39.75], [1.33, 10.98, 38.14], [4.03, 7.17, 36.45], [4.07, 10.43, 36.44], [3.97, 9.17, 36.46], [1.28, 8.64, 34.81], [4.01, 10.83, 33.16], [1.26, 7.4, 31.45], [1.3, 10.64, 31.52], [1.28, 9.38, 31.51], [3.99, 9.86, 29.14], [4.11, 0.11, 53.04], [1.31, 12.49, 51.42], [1.3, 15.76, 51.37], [1.3, 14.49, 51.41], [4.03, 13.78, 49.68], [1.39, 0.46, 48.14], [4.0, 12.43, 46.44], [4.04, 15.69, 46.43], [3.93, 14.43, 46.45], [1.27, 13.87, 44.75], [4.1, 0.46, 43.14], [1.29, 12.43, 41.44], [1.33, 15.69, 41.44], [1.22, 14.43, 41.45], [3.98, 13.87, 39.75], [1.39, 0.46, 38.14], [4.0, 12.43, 36.45], [4.04, 15.69, 36.44], [3.93, 14.43, 36.46], [1.25, 13.91, 34.81], [4.03, 0.67, 33.19], [1.31, 12.62, 31.58], [1.34, 0.13, 31.54], [1.29, 14.64, 31.59], [4.03, 13.66, 30.35]], "largest_force_eV_per_A": 0.064}, "notes_on_the_results": {"warnings": ["Alone, the slab of La₂Si₂O₇ has states deep in its gap, as a face that isn't fully reconstructed does. Its bare levels, the dipole and the work may therefore be far from a real surface's, and so may the line-up where the crystals hardly bond.", "The joined cell has rearranged, moving an atom of Cs in Cs₂PtC₂ by 1.4 Å, and another search could end elsewhere."]}, "run_times": ["structure search with the learned potential PET-MAD and D3 (207 atoms): 728 s on 16 vCPUs (AMD EPYC).", "r²SCAN+rVV10 potentials and edges of a bulk crystal in our DFT code, 2 runs (5 to 44 atoms): 6 to 11 s each on 16 vCPUs (AMD EPYC).", "HSE06 band edges of a bulk crystal in our DFT code (44 atoms): 19 s on 60 vCPUs (AMD EPYC).", "HSE06 band edges of a bulk crystal in our DFT code (5 atoms): 8 s on 16 vCPUs (AMD EPYC).", "r²SCAN+rVV10 relaxation of a slab in our DFT code, 3 runs (75 to 207 atoms): 252 to 1,577 s each on 16 vCPUs (AMD EPYC, Intel Xeon).", "r²SCAN+rVV10 single point of a slab in our DFT code, 3 runs (75 to 207 atoms): 179 to 378 s each on 16 vCPUs (Intel Xeon)."]}